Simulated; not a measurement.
{"formula": "Mo12AlGe3", "space_group": "Pmmm", "property": "plasma frequency and Fermi velocity", "method": {"name": "r²SCAN", "program": "The DFT code and BoltzTraP2 26.3.1", "known_error": "In our tests on 28 metals, its plasma frequencies missed the measured ones by 13% in the median and were mostly too high, most of all in the magnets Fe and FeSn, at 1.7 and 2.6 times the measured."}, "notes": ["BoltzTraP2 interpolated the bands from 2555 irreducible k-points. The sums over the Fermi surface are at 300 K, without spin–orbit coupling. The plasma frequency is Drude's, unscreened. All electrons are taken to have one mean free path λ, which isn't calculated. Correlations that make electrons heavier are left out."], "structure": {"cell": {"a": 4.937, "b": 4.937, "c": 9.875}, "sites": [["Mo", "2i", 0.2504, 0, 0], ["Mo", "2j", 0.2494, 0, 0.5], ["Mo", "2r", 0, 0.5, 0.1249], ["Mo", "2r", 0, 0.5, 0.3747], ["Mo", "4v", 0.5, 0.2499, 0.2502], ["Al", "1f", 0.5, 0.5, 0], ["Ge", "1h", 0.5, 0.5, 0.5], ["Ge", "2q", 0, 0, 0.2492]], "relaxed_in": "r²SCAN", "starting_structure": "a guess, made by putting other elements into another crystal's structure, and relaxing or resizing it with learned potentials"}, "values": {"plasma_frequency_eV": 5.14, "rms_fermi_velocity_1e5_m_per_s": 5.7, "resistivity_times_mean_free_path_1e-16_ohm_m2": 10.9, "lowest_plasma_frequency_eV": 4.93, "highest_plasma_frequency_eV": 5.25, "resistivity_times_mean_free_path_along_best_axis_1e-16_ohm_m2": 10.3, "resistivity_times_mean_free_path_along_worst_axis_1e-16_ohm_m2": 12.1}, "ground_state": {"method": "r²SCAN", "program": "dft", "energy_above_hull_meV_per_atom": 0, "magnetic_order": "none"}, "notes_on_the_results": {"notes": ["The plasma frequency is 5.25 eV along b, 5.23 along a and 4.93 along c, with a root mean square of 5.14. On their own k-mesh, these sums have 0.47 states per eV and atom at the Fermi level.", "The resistivity times λ is 10.3 × 10⁻¹⁶ Ω m² along b, 10.4 along a and 12.1 along c, with a harmonic mean of 10.9."]}, "run_times": {"this_property": ["r²SCAN single point with band energies, 12 runs (16 atoms, 180 k-points): from 13 s (bands at 64 k-points) to 61 s (bands at 852 k-points) on 16 vCPUs, summing to 6.7 min.", "BoltzTraP2, band interpolation and Boltzmann transport, 5 runs (16 atoms, 10 bands): from 3 s (64 irreducible k-points) to 44 s (2,555 irreducible k-points) on 4 vCPUs (AMD EPYC), summing to 66 s.", "Together these used 1.9 vCPU-hours."]}}